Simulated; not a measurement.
{"material": "Pnma Ba₅P₄(010) on Fm-3m NaCl(100)", "family": "junctions of semiconductors and insulators", "design": {"substrate": "NaCl", "film": "Ba5P4", "fit": 1}, "method": "Our DFT code. r²SCAN+rVV10 with PAW at 480 eV and a dipole correction, on two stoichiometric slabs that meet at one interface, in vacuum. A metal's slab is about 12 Å thick, and another's about 18 to 22 Å, or less in the densest crystals. The learned potential PET-MAD, with D3, thins the strained film, relaxes each slab's far face, and searches the placings of a few stored endings. It moves a magnetic metal, and some other magnets, only as a whole, and those thin as a usual metal does. For up to three pairs of endings, DFT then relaxes up to 6 Å on each side of the interface, with the rest of the film rigid, and the same atoms of each slab alone. The values are those of the pair with the highest work of separation less the cost of its two cuts, which is the potential's less what the bare slabs gain in DFT. Band edges are the unstrained bulk crystals' in HSE06, plus spin–orbit shifts from r²SCAN in VASP where an element is as heavy as Cu (in a magnet, only with Se, Br, Te or I). They are lined up by the atoms' potentials in each slab's middle, and followed to the interface along any field there. Where a metal's carriers enter r²SCAN's own bands, they are read just behind the relaxed atoms. The crystals were relaxed once beforehand in VASP's r²SCAN+rVV10, and PET-MAD ranked their faces.", "check_against_measurements": {"summary": "The valence offsets were compared with published measurements on 103 pairs, whatever face was measured, and the conduction offsets on 40, many of them derived from measured gaps. They were 0.91 and 0.93 eV off (root mean square). Half of the valence offsets were within 0.38 eV, but 19 missed by over 1 eV, and the worst by 3.9 eV. Sorted afterwards, those with a face that is said to be made neutral by a partly filled plane, or with a warning of a field, did no better than predicting no change, and those with a gap of over 6 eV were about 1.2 eV off. The work and the dipole are unchecked. About a fifth of the library was added after this comparison: most of its magnets, ordered alloys and semimetals, every crystal of over 24 atoms, and those with Pr, Nd or a noble gas.", "properties": {"valence offset": {"bar": "missed, with a mean error in a change of 0.92 eV, against a bar of 0.35 and 1.76 for predicting no change", "least_change_taken_as_resolved": "0.95 eV"}, "conduction offset": {"bar": "missed, with a mean error in a change of 0.70 eV, against a bar of 0.35 and 1.42 for predicting no change", "least_change_taken_as_resolved": "0.95 eV"}}}, "known_limit": "Our DFT code often warns that a k-mesh, which is shifted off Γ, lacks the crystal's symmetry. For 107 bulk crystals with that warning, the HSE06 gaps were within 0.1 eV of VASP's. Its effect on the slabs is untested.", "no_result": "The band edges of bulk Ba₅P₄ couldn't be calculated, so no DFT was run on the interface. The electrons did not reach self-consistency.", "run_times": ["structure search with the learned potential PET-MAD and D3 (234 atoms): 183 s on 16 vCPUs (AMD EPYC).", "r²SCAN+rVV10 potentials and edges of a bulk crystal in our DFT code, 2 runs (2 to 36 atoms): 4 to 35 s each on 16 vCPUs (AMD EPYC, Intel Xeon).", "HSE06 band edges of a bulk crystal in our DFT code (2 atoms): 5 s on 16 vCPUs (Intel Xeon).", "HSE06 band edges of a bulk crystal in our DFT code (36 atoms): 22 s on 60 vCPUs (AMD EPYC).", "a step, with no result: 1,760 s on 16 vCPUs (AMD EPYC)."]}